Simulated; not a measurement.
{"material": "I4₁md TaAs(101) on P2₁/m Y₂S₃(10-1)", "family": "metals on semiconductors and insulators", "design": {"substrate": "Y2S3", "film": "TaAs", "fit": 1}, "method": "One abrupt interface between two stoichiometric slabs in vacuum, at 0 K, with the film strained to the substrate. Indices are on the axes of each space group's standard setting. Each crystal was relaxed beforehand in r²SCAN+rVV10 in VASP. The learned potential PET-MAD ranked its faces and endings, and with D3 chose the arrangement, and but for magnetic metals and some other magnets set the film's thinning and inner displacements and each slab's far face, which DFT holds as they are. r²SCAN+rVV10 in our DFT code (PAW, 480 eV, dipole correction) relaxed up to 6 Å on each side of the interface, and the same atoms of each slab alone, for up to three pairs of endings. The values are those of the pair with the highest work of separation less the cost of its two cuts, which is the potential's less what the bare slabs gain in DFT. Band edges are those of the unstrained bulk crystals in HSE06, plus any spin–orbit shift from r²SCAN in VASP, lined up by the atoms' potentials in each slab's middle, and followed to the interface along any field there.", "check_against_measurements": {"summary": "The barriers were compared with published measurements on 249 pairs, whatever face was measured and with a pair's two barriers related by its measured gap, and were 0.45 eV off for electrons and 0.53 for holes (root mean square), with the largest misses on wide gaps. Their differences between two substrates under one metal beat predicting none, though for electrons only narrowly without the gaps of over 5 eV, but those between two metals on one substrate didn't: they were 0.44 eV off against 0.38, though 70% of those measured at 0.2 eV or more had the right sign. The works were compared with those of 62 pairs, mostly from liquid drops on ceramics or glass and then raised by 28% (the median by which the solid metals' calculated surface energies exceed their liquids' measured surface tensions), and were 0.76 J/m² too high on average, most of all on nitrides, SiC and diamond, and their differences were worse than predicting none (1.04 against 0.54 J/m²). The dipole is unchecked. Where two metals' barriers were calculated to differ by 0.65 eV or more, the measured difference was typically a third of that, so a ranking of metals is the calculation's, and may not hold in real contacts. The 25 electron barriers that were calculated at 0.6 eV or less, with 1.5 eV or more for holes, were 0.5 eV too low on average. About a fifth of the library was added after this comparison: most of its magnets, ordered alloys and semimetals, every crystal of over 24 atoms, and those with Pr, Nd or a noble gas. Eleven electron barriers with those metals, seven of them Cr's, were then 0.77 eV off, or 0.43 without Cr on BN, which was 2.2 eV too low. Three more were stopped unfinished.", "properties": {"electron barrier": {"bar": "missed, with an error in a change of substrate of 0.63 eV, against a bar of 0.40 and 1.31 for predicting no change", "least_change_taken_as_resolved": "0.65 eV"}, "hole barrier": {"bar": "missed, with an error in a change of substrate of 0.80 eV, against a bar of 0.40 and 1.71 for predicting no change", "least_change_taken_as_resolved": "0.8 eV"}}, "failed": {"a barrier's change between two metals on one substrate": "an error of 0.44 eV, against a bar of 0.40 and 0.38 for predicting no change", "work of separation": "an error in a change of 1.04 J/m², against a bar of 0.45 and 0.54 for predicting no change"}}, "known_limit": "Against measurements of liquid metals on crystals with a gap, this method's works of separation did worse than predicting no change. They are those of ideal, clean faces, and can be many times the measured ones, above all on diamond, SiC and nitrides.", "warnings": ["Only those faces of Y₂S₃ that have small cells were tried, so it may have one of lower energy.", "Nothing tests how far the two crystals would react in time, or whether this interface could be grown. Other faces, endings or oxygen contents can give very different values."], "caution": "Some of these results are doubtful; see the notes after them.", "substrate": {"formula": "Y2S3", "space_group": "P2_1/m", "lattice_lengths_A": [10.176, 4.015, 17.565], "face": "(10-1)", "cells_in_the_ending": 1, "outer_planes_before_relaxing": "S, Y at 0.7 Å, YS at 1.6 Å, S at 2.3 Å (the cut goes through a plane of S₂, and leaves it partly filled, with S)", "on_the_relaxed_bare_face": "each element's outermost atom lies at a depth of 0.0 Å for S and 1.2 Å for Y", "hse06_gap_eV": 2.34, "r2scan_rvv10_gap_without_spin_orbit_coupling_eV": 1.82, "spin_orbit_coupling_included": true, "bare_ionisation_energy_eV": 5.69, "bare_electron_affinity_eV": 3.34}, "film": {"formula": "TaAs", "space_group": "I4_1md", "lattice_lengths_A": [3.437, 3.437, 11.67], "face": "(101)", "cells_in_the_ending": 1, "outer_planes_before_relaxing": "As, Ta at 0.6 Å, Ta at 1.4 Å, As at 2.5 Å", "on_the_relaxed_bare_face": "each element's outermost atom lies at a depth of 0.0 Å for As and 1.0 Å for Ta", "note": "The lattice lengths are the unstrained crystal's, and the bare levels the strained film's.", "bare_work_function_eV": 4.57}, "fit": "7 cells of TaAs(101) on 2 of Y₂S₃(10-1), with [1-3-1] along [010], in 152.0 Å² and 232 atoms; the film is strained by +3.5% and +0.3% in the plane and −1.1% along its normal", "values": {"electron_barrier_eV": 0.99, "hole_barrier_eV": 1.35, "work_of_separation_J_per_m2": 0.89, "shortest_distance_across_A": 2.47, "interface_dipole_eV": 0.23}, "standard_errors": {}, "definitions": {"electron_barrier_eV": "The substrate's conduction edge less the Fermi level.", "hole_barrier_eV": "The Fermi level less the substrate's valence edge.", "work_of_separation_J_per_m2": "The energy to part the interface into two relaxed slabs, with the film still strained.", "shortest_distance_across_A": "The shortest distance between an atom of the substrate and one of the film.", "interface_dipole_eV": "How far joining raises the film's levels against the substrate's, from where a common vacuum level puts them."}, "search": ["the learned potential PET-MAD, with D3's dispersion, relaxed 64 placings of 4 pairs of endings, and has a work of separation of 0.92 J/m² for this one", "Y₂S₃ ends, before relaxing and in one cell of its face, in S, Y at 0.7 Å, YS at 1.6 Å, S at 2.3 Å (the cut goes through a plane of S₂, and leaves it partly filled, with S)", "TaAs ends, before relaxing and in one cell of its face, in As, Ta at 0.6 Å, Ta at 1.4 Å, As at 2.5 Å"], "other_endings": ["in the same DFT with Y₂S₃ ending in YS, S at 0.5 Å, Y at 1.6 Å, YS₂ at 2.2 Å, which ranks 0.12 J/m² behind: electron barrier 0.60 eV, hole barrier 1.74 eV, dipole +0.68 eV and work of separation 0.88 J/m², with a bare ionisation energy of 5.63 eV for Y₂S₃ and Ta–S nearest across (its joined cell's furthest atom, of S, moved 1.79 Å; less sure, for a rearranged joined cell and the start of a reaction or of mixing)", "in the same DFT with Y₂S₃ ending in YS, S at 0.5 Å, Y at 1.6 Å, YS₂ at 2.2 Å and TaAs ending in As, As at 0.8 Å, Ta at 1.4 Å, Ta at 2.2 Å, which ranks 0.55 J/m² behind: electron barrier 1.53 eV, hole barrier 0.81 eV, dipole +0.62 eV and work of separation 0.64 J/m², with a bare ionisation energy of 5.63 eV for Y₂S₃, a bare work function of 5.45 eV for TaAs and As–S nearest across (its joined cell's furthest atom, of S, moved 0.82 Å)"], "bonding": "shortest distance across 2.47 Å (Ta–S, the film's atom first); contacts within 1.17 times their covalent radii and 0.7 Å of both atoms' shortest: Ta–S 3.9 per nm² at 2.47–2.58 Å, As–Y 3.9 per nm² at 2.88–3.49 Å, Ta–Y 1.3 per nm² at 3.77–4.07 Å", "structure": {"cell_A": [[8.029, 0.0, 0.0], [0.0, 18.925, 0.0], [0.0, 0.0, 48.0]], "symbols": "S Y S Y S S Y S Y S S Y S Y S S Y S Y S S Y S Y S S S Y Y S S Y Y S S S Y S Y S S Y S Y S S Y S Y S S Y S Y S S Y S Y S S Y S Y S S Y S Y S S Y S Y S S Y S Y S S Y S Y S S S Y Y S S Y Y S S S Y S Y S S Y S Y S S Y S Y S S Y S Y S S Y S Y S As Ta Ta As As Ta Ta As As Ta Ta As As Ta Ta As As Ta Ta As As Ta Ta As As Ta Ta As As Ta Ta As As Ta Ta As As Ta Ta As As Ta Ta As As Ta Ta As As Ta Ta As As Ta Ta As As Ta Ta As As Ta Ta As As Ta Ta As As Ta Ta As As Ta Ta As As Ta Ta As As Ta Ta As As Ta Ta As As Ta Ta As As Ta Ta As As Ta Ta As As Ta Ta As As Ta Ta As As Ta Ta As", "substrate_atoms": 120, "positions_from_the_learned_potential_A": [[3.01, 8.59, 6.67], [3.01, 6.22, 7.89], [1.0, 12.21, 8.24], [1.0, 9.53, 8.18], [1.0, 6.96, 9.28], [3.01, 3.94, 9.08], [3.01, 12.55, 9.93], [3.01, 9.79, 10.21], [1.0, 4.54, 10.86], [3.01, 15.09, 11.01], [1.0, 0.49, 11.39], [1.0, 16.68, 11.94], [1.0, 12.19, 12.0], [1.0, 9.43, 12.18], [1.0, 6.77, 12.46], [3.01, 3.96, 12.66], [3.01, 1.28, 12.99], [3.01, 17.58, 13.63], [3.01, 13.37, 13.53], [3.01, 9.44, 13.94], [1.0, 14.94, 14.2], [3.01, 6.49, 14.24], [1.0, 1.4, 15.1], [1.0, 17.44, 15.52], [1.0, 7.47, 15.94], [3.01, 12.19, 15.99], [3.01, 4.61, 16.35], [3.01, 9.35, 16.72], [3.01, 2.01, 17.02], [3.01, 18.23, 17.12], [1.0, 15.57, 17.55], [1.0, 12.87, 17.64], [1.0, 5.53, 17.94], [1.0, 10.27, 18.32], [1.0, 2.69, 18.67], [3.01, 7.41, 18.72], [3.01, 16.37, 19.15], [3.01, 13.47, 19.57], [1.0, 8.39, 20.43], [3.01, 18.86, 20.46], [1.0, 5.44, 20.72], [0.99, 1.49, 21.11], [1.0, 16.22, 21.05], [1.02, 13.58, 21.67], [1.07, 10.89, 21.9], [3.01, 8.09, 22.24], [3.01, 5.48, 22.48], [2.99, 2.73, 22.64], [3.01, 17.1, 22.72], [3.02, 14.4, 23.27], [1.0, 18.73, 23.65], [3.11, 10.34, 23.75], [1.0, 5.19, 24.56], [1.01, 2.33, 24.67], [1.09, 11.12, 25.33], [3.31, 8.09, 25.62], [2.97, 5.47, 26.57], [2.98, 2.62, 26.41], [1.06, 8.98, 26.71], [1.04, 4.44, 28.36], [7.02, 8.59, 6.67], [7.02, 6.22, 7.89], [5.02, 12.21, 8.24], [5.02, 9.53, 8.18], [5.01, 6.96, 9.28], [7.02, 3.94, 9.08], [7.03, 12.55, 9.93], [7.02, 9.79, 10.21], [5.02, 4.54, 10.86], [7.03, 15.09, 11.01], [5.02, 0.49, 11.39], [5.02, 16.68, 11.94], [5.02, 12.19, 12.0], [5.02, 9.43, 12.18], [5.02, 6.77, 12.46], [7.03, 3.96, 12.66], [7.03, 1.28, 12.99], [7.02, 17.58, 13.63], [7.03, 13.37, 13.53], [7.03, 9.44, 13.94], [5.02, 14.94, 14.2], [7.03, 6.49, 14.24], [5.02, 1.4, 15.1], [5.02, 17.44, 15.52], [5.02, 7.47, 15.94], [7.03, 12.19, 15.99], [7.03, 4.61, 16.35], [7.03, 9.35, 16.72], [7.03, 2.01, 17.02], [7.03, 18.23, 17.12], [5.02, 15.57, 17.55], [5.02, 12.87, 17.64], [5.02, 5.53, 17.94], [5.02, 10.27, 18.32], [5.02, 2.69, 18.67], [7.03, 7.41, 18.72], [7.03, 16.37, 19.15], [7.03, 13.47, 19.57], [5.02, 8.39, 20.43], [7.03, 18.86, 20.46], [5.02, 5.44, 20.72], [5.02, 1.49, 21.11], [5.02, 16.23, 21.05], [5.03, 13.59, 21.67], [5.06, 10.89, 21.89], [7.03, 8.09, 22.2], [7.02, 5.47, 22.47], [7.02, 2.73, 22.63], [7.03, 17.1, 22.72], [7.04, 14.39, 23.27], [5.01, 18.73, 23.64], [7.08, 10.36, 23.71], [4.96, 5.15, 24.54], [4.93, 2.33, 24.66], [5.11, 11.25, 25.37], [6.98, 8.08, 25.44], [6.97, 5.36, 26.38], [6.96, 2.64, 26.26], [5.24, 9.33, 27.05], [6.88, 7.1, 28.5], [7.59, 10.09, 41.33], [5.69, 6.12, 40.04], [0.38, 8.46, 39.41], [5.77, 8.53, 38.92], [0.22, 10.67, 37.92], [6.6, 6.9, 36.94], [1.04, 9.04, 36.07], [6.5, 9.16, 35.57], [0.97, 11.33, 34.74], [7.36, 7.54, 33.69], [1.8, 9.68, 32.79], [7.24, 9.79, 32.3], [6.31, 6.54, 31.58], [0.05, 8.14, 30.4], [4.75, 7.45, 29.77], [7.85, 10.36, 28.85], [0.71, 18.2, 41.33], [6.84, 14.24, 40.04], [1.53, 16.57, 39.41], [6.92, 16.64, 38.92], [1.37, 18.78, 37.92], [7.74, 15.01, 36.94], [2.19, 17.15, 36.07], [7.65, 17.27, 35.57], [2.11, 0.51, 34.74], [0.45, 15.66, 33.68], [2.95, 17.83, 32.8], [0.36, 17.95, 32.35], [7.53, 14.75, 31.44], [1.32, 16.5, 30.43], [5.64, 15.4, 29.82], [1.01, 18.65, 28.92], [5.3, 12.79, 41.33], [3.4, 8.83, 40.04], [6.12, 11.16, 39.41], [3.47, 11.23, 38.92], [5.95, 13.37, 37.92], [4.3, 9.6, 36.94], [6.78, 11.74, 36.07], [4.21, 11.86, 35.57], [6.7, 14.03, 34.74], [5.04, 10.23, 33.68], [7.53, 12.4, 32.78], [4.94, 12.5, 32.33], [4.05, 9.23, 31.5], [5.77, 10.9, 30.39], [2.25, 10.04, 29.84], [5.53, 13.01, 28.85], [6.45, 1.98, 41.33], [4.55, 16.94, 40.04], [7.26, 0.35, 39.41], [4.62, 0.41, 38.92], [7.1, 2.56, 37.92], [5.45, 17.71, 36.94], [7.92, 0.93, 36.07], [5.35, 1.05, 35.57], [7.85, 3.22, 34.74], [6.18, 18.35, 33.68], [0.62, 1.59, 32.85], [6.08, 1.7, 32.34], [5.21, 17.41, 31.44], [7.01, 0.16, 30.45], [3.39, 18.23, 29.81], [6.73, 2.32, 29.09], [3.01, 15.5, 41.33], [1.1, 11.53, 40.04], [3.82, 13.86, 39.41], [1.18, 13.93, 38.92], [3.66, 16.07, 37.92], [2.01, 12.31, 36.94], [4.48, 14.44, 36.07], [1.91, 14.57, 35.57], [4.41, 16.73, 34.74], [2.74, 12.95, 33.67], [5.24, 15.11, 32.8], [2.65, 15.23, 32.34], [1.76, 12.0, 31.44], [3.58, 13.7, 30.42], [7.85, 12.73, 29.86], [3.29, 15.82, 28.89], [4.15, 4.68, 41.33], [2.25, 0.72, 40.04], [4.97, 3.05, 39.41], [2.33, 3.12, 38.92], [4.81, 5.26, 37.92], [3.16, 1.49, 36.94], [5.63, 3.63, 36.07], [3.06, 3.75, 35.57], [5.56, 5.92, 34.74], [3.88, 2.14, 33.68], [6.35, 4.27, 32.86], [3.79, 4.4, 32.3], [2.84, 1.22, 31.46], [4.66, 2.8, 30.45], [1.23, 2.22, 29.65], [4.54, 4.91, 28.9], [1.86, 7.38, 41.33], [7.99, 3.42, 40.04], [2.67, 5.75, 39.41], [0.03, 5.82, 38.92], [2.51, 7.96, 37.92], [0.86, 4.19, 36.94], [3.33, 6.33, 36.07], [0.76, 6.46, 35.57], [3.26, 8.62, 34.74], [1.6, 4.83, 33.69], [4.08, 6.97, 32.85], [1.53, 7.07, 32.28], [0.55, 3.85, 31.53], [2.31, 5.38, 30.34], [7.02, 4.89, 29.74], [2.29, 7.59, 28.92]], "relaxed_positions_A": [[3.01, 8.59, 6.67], [3.01, 6.22, 7.89], [1.0, 12.21, 8.24], [1.0, 9.53, 8.18], [1.0, 6.96, 9.28], [3.01, 3.94, 9.08], [3.01, 12.55, 9.93], [3.01, 9.79, 10.21], [1.0, 4.54, 10.86], [3.01, 15.09, 11.01], [1.0, 0.49, 11.39], [1.0, 16.68, 11.94], [1.0, 12.19, 12.0], [1.0, 9.43, 12.18], [1.0, 6.77, 12.46], [3.01, 3.96, 12.66], [3.01, 1.28, 12.99], [3.01, 17.58, 13.63], [3.01, 13.37, 13.53], [3.01, 9.44, 13.94], [1.0, 14.94, 14.2], [3.01, 6.49, 14.24], [1.0, 1.4, 15.1], [1.0, 17.44, 15.52], [1.0, 7.47, 15.94], [3.01, 12.19, 15.99], [3.01, 4.61, 16.35], [3.01, 9.35, 16.72], [3.01, 2.01, 17.02], [3.01, 18.23, 17.12], [1.0, 15.57, 17.55], [1.0, 12.87, 17.64], [1.0, 5.53, 17.94], [1.0, 10.27, 18.32], [1.0, 2.69, 18.67], [3.01, 7.41, 18.72], [3.01, 16.37, 19.15], [3.01, 13.47, 19.57], [1.0, 8.39, 20.43], [3.01, 18.86, 20.46], [1.0, 5.44, 20.72], [0.99, 1.49, 21.1], [1.0, 16.22, 21.05], [1.02, 13.59, 21.67], [1.08, 10.89, 21.88], [3.01, 8.08, 22.25], [3.01, 5.46, 22.48], [2.99, 2.72, 22.64], [3.01, 17.11, 22.72], [3.02, 14.4, 23.28], [1.0, 18.73, 23.64], [3.12, 10.34, 23.74], [0.99, 5.2, 24.55], [1.01, 2.35, 24.65], [1.11, 11.13, 25.34], [3.32, 8.1, 25.66], [2.93, 5.44, 26.56], [2.97, 2.62, 26.41], [1.04, 8.98, 26.72], [1.05, 4.47, 28.41], [7.02, 8.59, 6.67], [7.02, 6.22, 7.89], [5.02, 12.21, 8.24], [5.02, 9.53, 8.18], [5.01, 6.96, 9.28], [7.02, 3.94, 9.08], [7.03, 12.55, 9.93], [7.02, 9.79, 10.21], [5.02, 4.54, 10.86], [7.03, 15.09, 11.01], [5.02, 0.49, 11.39], [5.02, 16.68, 11.94], [5.02, 12.19, 12.0], [5.02, 9.43, 12.18], [5.02, 6.77, 12.46], [7.03, 3.96, 12.66], [7.03, 1.28, 12.99], [7.02, 17.58, 13.63], [7.03, 13.37, 13.53], [7.03, 9.44, 13.94], [5.02, 14.94, 14.2], [7.03, 6.49, 14.24], [5.02, 1.4, 15.1], [5.02, 17.44, 15.52], [5.02, 7.47, 15.94], [7.03, 12.19, 15.99], [7.03, 4.61, 16.35], [7.03, 9.35, 16.72], [7.03, 2.01, 17.02], [7.03, 18.23, 17.12], [5.02, 15.57, 17.55], [5.02, 12.87, 17.64], [5.02, 5.53, 17.94], [5.02, 10.27, 18.32], [5.02, 2.69, 18.67], [7.03, 7.41, 18.72], [7.03, 16.37, 19.15], [7.03, 13.47, 19.57], [5.02, 8.39, 20.43], [7.03, 18.86, 20.46], [5.02, 5.44, 20.72], [5.02, 1.49, 21.1], [5.02, 16.22, 21.05], [5.03, 13.6, 21.68], [5.07, 10.89, 21.86], [7.03, 8.09, 22.2], [7.02, 5.46, 22.47], [7.02, 2.73, 22.62], [7.03, 17.1, 22.73], [7.04, 14.39, 23.28], [5.02, 18.73, 23.64], [7.1, 10.37, 23.68], [4.96, 5.15, 24.55], [4.94, 2.35, 24.66], [5.13, 11.29, 25.34], [6.99, 8.1, 25.44], [6.96, 5.36, 26.41], [6.98, 2.66, 26.23], [5.25, 9.39, 27.01], [6.89, 7.14, 28.54], [7.61, 10.1, 41.35], [5.71, 6.13, 40.06], [0.39, 8.47, 39.42], [5.78, 8.54, 38.94], [0.23, 10.68, 37.94], [6.61, 6.91, 36.96], [1.05, 9.05, 36.09], [6.51, 9.17, 35.59], [0.98, 11.34, 34.76], [7.36, 7.55, 33.71], [1.81, 9.69, 32.85], [7.27, 9.81, 32.33], [6.31, 6.56, 31.6], [0.03, 8.15, 30.46], [4.74, 7.47, 29.81], [7.91, 10.38, 28.94], [0.73, 18.21, 41.35], [6.85, 14.25, 40.06], [1.54, 16.58, 39.42], [6.93, 16.65, 38.94], [1.38, 18.79, 37.94], [7.76, 15.02, 36.96], [2.2, 17.16, 36.09], [7.66, 17.28, 35.59], [2.13, 0.52, 34.76], [0.45, 15.64, 33.69], [2.94, 17.82, 32.81], [0.36, 17.94, 32.37], [7.5, 14.73, 31.48], [1.26, 16.41, 30.48], [5.65, 15.43, 29.83], [0.99, 18.62, 28.94], [5.31, 12.8, 41.35], [3.41, 8.84, 40.06], [6.13, 11.17, 39.42], [3.49, 11.24, 38.94], [5.97, 13.38, 37.94], [4.32, 9.61, 36.96], [6.79, 11.75, 36.09], [4.22, 11.87, 35.59], [6.72, 14.04, 34.76], [5.05, 10.24, 33.7], [7.56, 12.42, 32.82], [4.98, 12.49, 32.35], [4.05, 9.24, 31.54], [5.74, 10.87, 30.43], [2.41, 10.11, 29.82], [5.59, 13.0, 28.89], [6.46, 1.99, 41.35], [4.56, 16.95, 40.06], [7.28, 0.36, 39.42], [4.64, 0.42, 38.94], [7.11, 2.57, 37.94], [5.46, 17.72, 36.96], [7.94, 0.94, 36.09], [5.37, 1.06, 35.59], [7.86, 3.23, 34.76], [6.17, 18.34, 33.69], [0.63, 1.58, 32.85], [6.09, 1.69, 32.37], [5.19, 17.39, 31.46], [6.96, 0.13, 30.49], [3.38, 18.18, 29.83], [6.72, 2.3, 29.14], [3.02, 15.5, 41.35], [1.12, 11.54, 40.06], [3.83, 13.87, 39.42], [1.19, 13.94, 38.94], [3.67, 16.08, 37.94], [2.02, 12.32, 36.96], [4.49, 14.45, 36.09], [1.93, 14.58, 35.59], [4.42, 16.74, 34.76], [2.75, 12.94, 33.69], [5.24, 15.1, 32.83], [2.66, 15.22, 32.35], [1.77, 12.0, 31.46], [3.57, 13.63, 30.48], [8.0, 12.85, 29.84], [3.25, 15.75, 28.87], [4.17, 4.69, 41.35], [2.26, 0.73, 40.06], [4.98, 3.06, 39.42], [2.34, 3.13, 38.94], [4.82, 5.27, 37.94], [3.17, 1.5, 36.96], [5.64, 3.64, 36.09], [3.07, 3.76, 35.59], [5.57, 5.93, 34.76], [3.87, 2.13, 33.67], [6.34, 4.26, 32.88], [3.79, 4.42, 32.34], [2.84, 1.21, 31.45], [4.65, 2.81, 30.51], [1.21, 2.23, 29.69], [4.55, 4.94, 28.9], [1.87, 7.39, 41.35], [8.0, 3.43, 40.06], [2.69, 5.76, 39.42], [0.05, 5.83, 38.94], [2.53, 7.97, 37.94], [0.88, 4.2, 36.96], [3.35, 6.34, 36.09], [0.78, 6.46, 35.59], [3.27, 8.63, 34.76], [1.6, 4.84, 33.7], [4.08, 6.98, 32.89], [1.53, 7.08, 32.32], [0.54, 3.87, 31.57], [2.31, 5.4, 30.39], [7.01, 4.89, 29.77], [2.25, 7.62, 28.97]], "largest_force_eV_per_A": 0.06}, "notes_on_the_results": {"warnings": ["Y₂S₃'s bare levels, and so the dipole, are those of its partly filled plane, and may be far from a real surface's. So may the line-up, where the crystals hardly bond.", "TaAs has few states at its Fermi level, which its faces, strain or doping can therefore move, and it's calculated without spin–orbit coupling.", "The joined cell has rearranged, moving an atom of S in Y₂S₃ by 2.3 Å, and another search could end elsewhere."]}, "run_times": ["structure search with the learned potential PET-MAD and D3 (232 atoms): 485 s on 16 vCPUs (AMD EPYC).", "r²SCAN+rVV10 potentials and edges of a bulk crystal in our DFT code (30 atoms): 10 s on 16 vCPUs (AMD EPYC).", "HSE06 band edges of a bulk crystal in our DFT code (30 atoms): 9 s on 60 vCPUs (AMD EPYC).", "r²SCAN+rVV10 relaxation of a slab in our DFT code, 7 runs (112 to 232 atoms): 129 to 2,630 s each on 16 vCPUs (AMD EPYC, Intel Xeon).", "r²SCAN+rVV10 single point of a slab in our DFT code, 3 runs (232 atoms): 339 to 520 s each on 60 vCPUs (AMD EPYC, Intel Xeon).", "r²SCAN+rVV10 single point of a slab in our DFT code, 4 runs (112 to 120 atoms): 198 to 429 s each on 16 vCPUs (Intel Xeon)."]}